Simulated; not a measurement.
{"property": "local vibrational modes of a defect", "host": "polar orthorhombic HfO₂", "formula": "HfO2", "defect": "N on a site of O paired with Ta on a site of Hf", "symbol": "N_O–Ta_Hf", "charge": "0", "space_group_of_the_host": "Pca2_1", "series": ["Local modes of N on a site of O paired with another defect, in polar orthorhombic HfO₂", "Local modes of N_O–Ta_Hf in polar orthorhombic HfO₂, by charge", "Local modes of N_O–Ta_Hf(0) across hosts"], "method": "Every value is calculated by DFT, and not measured, in the plane-wave PAW program VASP 6.6.1, and is in the meta-GGA r²SCAN unless it's under another method's name. The cell has 96 sites, on the lattice of r²SCAN in our DFT code, with one mean-value k-point, a cutoff of 500 eV and the PAW files Hf_sv_GW, N_GW_new, O_GW_new and Ta_sv_GW. Each run began with a rough one in PBEsol. The form and spin that it starts from were the lowest at this charge in HSE06, in a search of many sites, shapes and spins in our DFT code, on an earlier build, in which this charge is stable for some Fermi levels. That leaves out states whose carrier spreads into the host's bands. Such a search misses a lower form in about 4% of cases. r²SCAN relaxed that start, and moved the light atom (N#1) by ±0.02 Å along three axes. The other force constants began as the perfect supercell's in r²SCAN, with guessed springs for new bonds. Those that a local mode needs were then calculated, by further moves along it, until at least 95% of it lay along calculated moves. That analysis is by our own code. To compare methods, the screened hybrid HSE06 and the GGAs PBEsol and RPBE were each set to relax the defect in that cell, and to move it there along the highest of those modes, up to three (only the highest of a degenerate set), allowing for a small change in their shape. All keep that one lattice. Each method's own would change its values. There is no dispersion term, spin–orbit coupling, temperature or zero-point expansion of the lattice.", "lab_check": "For modes of heavier atoms, r²SCAN passed a check against 45 measured lines in semiconductors, with none in an oxide. It found no mode for one. Its harmonic values of the rest were 2.0% off on average and 9% at worst, and its changes between defects in one host were 8% off, with the right sign in 269 of the 270 that were over 3%. HSE06 was about 2% off, and PBEsol and RPBE 3 to 4% too low. Over both H and heavier atoms, 45 isotope shifts were 4.6% off. Most of the measured lines were read in abstracts, reviews and tables, and no mode in a gap of the host's bands was among them.", "known_error": "In 95 defects in oxides, nitrides and other crystals with wide gaps, a cell of about twice this size changed local modes by 0.5% on average and 2.6% at most, but for one that relaxed otherwise. A 2×2×2 k-mesh changed those of about 120 defects by 0.2% on average and 3% at most. Harder PAW files at 950 eV changed 115 defects' modes by 0.5% on average and 7% at most. Moving every atom changed three defects' by at most 0.2%. A mode near a band's edge can count as local in one cell and not in another, and one can be missed if it's weakly localised, above all in a gap, or if it lies mostly on a displaced neighbour. Under 1,000 cm⁻¹ HSE06's values, which come from its forces, are now and then rough. ", "definitions": "A local mode here lies outside the perfect crystal's phonon bands (over 1% above their top, or in a gap and 2.5% clear of them), and has at least 30% of its kinetic energy on the light atoms and their neighbours. The defect's other atoms may have modes of their own, which are given apart, and only where they were calculated and lie over 2% above the bands. The point group is that of the atoms within about 3 Å of the defect, to 0.05 Å. Modes that it makes degenerate are given as one, at their mean, since the cell's shape and its k-points can split them, and can lower the point group too. Wavenumbers are harmonic unless they're called anharmonic, and are for each element's commonest isotope. Whether a mode shows in infrared absorption or Raman scattering isn't calculated. A light atom's force constants and own wavenumbers are with every other atom held, along its three principal axes, and aren't lines of a spectrum. Its quartiles are those of the wavenumbers among which its kinetic energy along that axis is shared once all atoms move. Inside the host's bands these are rough, since they rest mostly on the perfect crystal's force constants, and are no sharp lines. A small v is a vacancy.", "structure_in_r²SCAN": {"shape": "One N lies on a 4-fold site of O, with 1 Ta at 1.97 Å, 3 Hf at 2.11 to 2.24 Å and 5 O at 2.49 to 2.71 Å. One Ta lies on a 7-fold site of Hf, with 1 N at 1.97 Å and 6 O at 1.98 to 2.21 Å. Those two atoms are 1.97 Å apart.", "point_group": "C1", "atoms_Å": {"N#1": "0.000 0.000 0.000", "Ta#2": "-0.966 1.256 1.177", "Hf#3": "-1.326 -1.015 -1.298", "Hf#4": "1.248 1.280 -1.294", "Hf#5": "1.601 -1.010 1.196", "O#6": "0.717 2.317 0.555", "O#7": "0.223 -0.039 2.502", "O#8": "0.223 -0.061 -2.598", "O#9": "-2.587 0.352 -0.026", "O#10": "-1.843 2.897 0.509"}, "largest_force_left_eV/Å": 0.002}, "electrons_in_r²SCAN": {"net_spin_μB": 0, "least_gap_within_one_spin_at_the_k_point_eV": 4.29, "energies_of_other_net_spins_above_it_unrelaxed_eV": {"2 μB": 4.22}}, "top_of_the_host's_phonon_bands_in_r²SCAN": "786 cm⁻¹, from the force constants of a perfect cell of 144 sites. Those lack the long-range field of the longest longitudinal optical waves, which may lie higher, or in a gap. Without that field a gap among the optical bands can also close, and a mode in it then isn't listed.", "local_modes": [{"r²SCAN_wavenumber_cm⁻¹": 804, "degeneracy": 1, "lies": "2% above the host's phonon bands, but so near them that the longest longitudinal optical waves, which the cell lacks, may reach it", "shares_of_its_kinetic_energy": {"N#1": 0.55, "O#6": 0.17, "O#10": 0.07, "O#7": 0.03, "O#9": 0.02}, "moves_for_a_longest_of_1": {"N#1": "0.00 -0.62 -0.78", "O#6": "0.31 0.43 0.04", "O#7": "0.06 -0.07 0.19", "O#8": "-0.06 -0.02 0.14", "O#9": "-0.09 -0.05 -0.15", "O#10": "-0.15 0.26 -0.12"}, "changes_of_bonds_with_those_moves": {"N#1–Ta#2": 0.89, "N#1–Hf#3": -0.79, "N#1–Hf#4": -0.1, "N#1–Hf#5": 0.13, "N#1–O#6": 1.25, "N#1–O#7": 0.96, "N#1–O#8": -0.94, "N#1–O#9": 0.16}, "isotopes_in_r²SCAN": [{"change": "¹⁵N in place of ¹⁴N at N#1", "no_value": "It then mixes with other modes, or no longer counts as local."}, {"change": "¹⁸O in place of ¹⁶O at O#6", "wavenumber_cm⁻¹": 797, "shift_cm⁻¹": -6.3}], "by_method_cm⁻¹": {"r²SCAN": 804, "HSE06": 810, "PBEsol": 780, "RPBE": 789}, "methods'_range_as_%_of_their_mean": 3.7}], "light_atoms_in_r²SCAN": [{"atom": "N#1", "neighbours_Å": {"Ta#2": 1.974, "Hf#3": 2.115, "Hf#4": 2.207, "Hf#5": 2.239, "O#6": 2.488, "O#7": 2.513, "O#8": 2.608, "O#9": 2.611}, "principal_axes": [{"axis": "0.01 0.59 0.81", "force_constant_eV/Å²": 26.3, "own_wavenumber_cm⁻¹": 714, "quartiles_cm⁻¹": [620, 800, 800]}, {"axis": "1.00 0.04 -0.05", "force_constant_eV/Å²": 20.2, "own_wavenumber_cm⁻¹": 626, "quartiles_cm⁻¹": [530, 630, 740]}, {"axis": "-0.06 0.81 -0.59", "force_constant_eV/Å²": 14.5, "own_wavenumber_cm⁻¹": 531, "quartiles_cm⁻¹": [420, 510, 610]}]}], "bonds_by_method_Å": {"N#1–Ta#2": {"r²SCAN": 1.974, "HSE06": 1.963, "PBEsol": 1.976, "RPBE": 1.986}}, "host_crystal": {"primitive_cell_Å": ["0.0000 5.0301 0.0000", "0.0000 0.0000 5.0588", "5.2461 0.0000 0.0000"], "supercell_matrices": {"96 sites": [[0, 0, 2], [1, 2, 0], [-2, 0, 1]]}}, "run_times": ["r²SCAN relaxation, force constants and local modes, in VASP, in the small cell (96 atoms): 2,560 s on 16 vCPUs (AMD EPYC).", "HSE06 relaxation and displacements, in VASP, in the small cell (96 atoms): 2,824 s on 32 vCPUs (Intel Xeon).", "PBEsol relaxation and displacements, in VASP, in the small cell (96 atoms): 659 s on 16 vCPUs (AMD EPYC).", "RPBE relaxation and displacements, in VASP, in the small cell (96 atoms): 813 s on 16 vCPUs (Intel Xeon).", "r²SCAN single point at another spin, in VASP, in the small cell (96 atoms): 228 s on 32 vCPUs (Intel Xeon)."]}